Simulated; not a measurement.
{"formula": "Ra2Cu2PuS5", "space_group": "C2/m", "property": "effective masses", "method": {"name": "r²SCAN+rVV10 without spin–orbit coupling or phonons, as the bare bands' conductivity masses, averaged over each edge's carriers at 300 K", "program": "The DFT code and BoltzTraP2 26.3.1", "known_error": "We have no test on magnets or on bands as narrow as its electrons', whose masses depend strongly on the functional, and whose real carriers often hop as small polarons."}, "notes": ["A carrier's mass is the harmonic mean over directions.", "The distance to the next band is the least at one k-point, among the states within 0.1 eV of the edge.", "A density-of-states mass is that of one band with both spins which would hold as many carriers.", "The moments are held in their order, which a real crystal may have lost at 300 K. Another order, even of nearly the same energy, can halve or double a heavy mass.", "In reality an actinide's 5f bands are much changed by spin–orbit coupling and by correlation, which are left out, so the figures for any edge that is made of them are only a rough guide.", "Coordinates of k are in the reciprocal axes of the conventional cell.", "The remaining notes are on the crystal's structure and ground state.", "Nearly all the compounds of Ra from which the hull is built are copies of like elements' compounds, so a missing competing phase is likelier than usual.", "A partly filled 5f shell has several states in r²SCAN, and a calculation can end in one that is up to 0.1 eV per atom above the lowest, with another gap and another ranking of the magnetic orders.", "r²SCAN puts the filled 5f levels of plutonium too high and the empty ones too low, so the real gap may be much wider than r²SCAN's.", "r²SCAN+rVV10 can choose the wrong magnetic order, or give one to a crystal that really has none."], "caution": "Some of these results are doubtful; see the notes after them.", "structure": {"cell": {"a": 13.958, "b": 4.07, "c": 9.326, "beta": 115.66}, "sites": [["Ra", "4i", 0.1797, 0, 0.7006], ["Cu", "4i", 0.4514, 0, 0.7068], ["Pu", "2a", 0, 0, 0], ["S", "2d", 0, 0.5, 0.5], ["S", "4i", 0.1389, 0, 0.3073], ["S", "4i", 0.39, 0, 0.064]], "relaxed_in": "r²SCAN+rVV10", "starting_structure": "a guess, made by putting other elements into another crystal's structure, with its cell estimated from like compounds, by learned potentials and a fit to DFT's volumes"}, "values": {"electron_mass_mₑ": 5.9, "electron_masses_by_direction_mₑ": {"at 2° from c": 3.6, "along b": 5.7, "at 2° from the normal to the bc plane": 19}, "electron_density_of_states_mass_mₑ": 8.5, "effective_density_of_conduction_states_at_300_K_per_cm3": 6.3e+20, "conduction_bottom_at": "zone-boundary point k = (0.5, 0.5, 0)", "distance_to_the_next_conduction_band_of_its_spin_eV": 0.0, "distance_to_the_conduction_bottom_of_the_other_spin_eV": 1.17, "hole_mass_mₑ": 1.4, "hole_masses_by_direction_mₑ": {"along b": 0.83, "along a": 1.8, "normal to the ab plane": 3.1}, "hole_density_of_states_mass_mₑ": 1.4, "effective_density_of_valence_states_at_300_K_per_cm3": 4e+19, "valence_top_at": "Γ", "distance_to_the_next_valence_band_of_its_spin_eV": 0.0, "distance_to_the_valence_top_of_the_other_spin_eV": 0.09}, "ground_state": {"method": "r²SCAN+rVV10", "program": "dft", "energy_above_hull_meV_per_atom": 0, "magnetic_order": "ferromagnetic"}, "notes_on_the_results": {"notes": ["The gap of these bands, 0.12 eV, is well under HSE06's, 0.65, so their edges may be other states than the real ones, or have other shapes.", "The remaining notes are on the crystal's structure and ground state.", "The ground state's moments on plutonium are the spins alone, without the orbital moments that spin–orbit coupling brings. The real moments on plutonium, and their order, may be quite different, or they may vanish."]}, "run_times": {"this_property": ["r²SCAN+rVV10 single point with band energies, 7 runs (10 atoms, 432 k-points, spin-polarised): from 2.6 min (bands at 1 k-point) to 6.2 min (bands at 320 k-points) on 16 vCPUs, summing to 27 min.", "BoltzTraP2, band interpolation and Boltzmann transport (10 atoms, 9 bands, 607 irreducible k-points): 30 s on 4 vCPUs (AMD EPYC).", "Together these used 7.3 vCPU-hours."]}}